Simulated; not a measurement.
{"material": "I-42d ZnSnSb₂(110) on P-3m1 GeSb₄Te₇(0001)", "family": "junctions of semiconductors and insulators", "design": {"substrate": "GeSb4Te7", "film": "ZnSnSb2", "fit": 1}, "method": "Our DFT code. r²SCAN+rVV10 with PAW at 480 eV and a dipole correction, on two stoichiometric slabs that meet at one interface, in vacuum. A metal's slab is about 12 Å thick, and another's about 18 to 22 Å, or less in the densest crystals. The learned potential PET-MAD, with D3, thins the strained film, relaxes each slab's far face, and searches the placings of a few stored endings. It moves a magnetic metal, and some other magnets, only as a whole, and those thin as a usual metal does. For up to three pairs of endings, DFT then relaxes up to 6 Å on each side of the interface, with the rest of the film rigid, and the same atoms of each slab alone. The values are those of the pair with the highest work of separation less the cost of its two cuts, which is the potential's less what the bare slabs gain in DFT. Band edges are the unstrained bulk crystals' in HSE06, plus spin–orbit shifts from r²SCAN in VASP where an element is as heavy as Cu (in a magnet, only with Se, Br, Te or I). They are lined up by the atoms' potentials in each slab's middle, and followed to the interface along any field there. Where a metal's carriers enter r²SCAN's own bands, they are read just behind the relaxed atoms. The crystals were relaxed once beforehand in VASP's r²SCAN+rVV10, and PET-MAD ranked their faces.", "check_against_measurements": {"summary": "The valence offsets were compared with published measurements on 103 pairs, whatever face was measured, and the conduction offsets on 40, many of them derived from measured gaps. They were 0.91 and 0.93 eV off (root mean square). Half of the valence offsets were within 0.38 eV, but 19 missed by over 1 eV, and the worst by 3.9 eV. Sorted afterwards, those with a face that is said to be made neutral by a partly filled plane, or with a warning of a field, did no better than predicting no change, and those with a gap of over 6 eV were about 1.2 eV off. The work and the dipole are unchecked. About a fifth of the library was added after this comparison: most of its magnets, ordered alloys and semimetals, every crystal of over 24 atoms, and those with Pr, Nd or a noble gas.", "properties": {"valence offset": {"bar": "missed, with a mean error in a change of 0.92 eV, against a bar of 0.35 and 1.76 for predicting no change", "least_change_taken_as_resolved": "0.95 eV"}, "conduction offset": {"bar": "missed, with a mean error in a change of 0.70 eV, against a bar of 0.35 and 1.42 for predicting no change", "least_change_taken_as_resolved": "0.95 eV"}}}, "known_limit": "Our DFT code often warns that a k-mesh, which is shifted off Γ, lacks the crystal's symmetry. For 107 bulk crystals with that warning, the HSE06 gaps were within 0.1 eV of VASP's. Its effect on the slabs is untested.", "no_result": "The band edges of bulk GeSb₄Te₇ couldn't be calculated, so no DFT was run on the interface. The electrons did not reach self-consistency.", "run_times": ["r²SCAN+rVV10 potentials and edges of a bulk crystal in our DFT code, 2 runs (8 to 12 atoms): 10 to 17 s each on 16 vCPUs (AMD EPYC).", "HSE06 band edges of a bulk crystal in our DFT code, 2 runs (8 to 12 atoms): 34 to 36 s each on 16 vCPUs (AMD EPYC, Intel Xeon).", "structure search with the learned potential PET-MAD and D3 (240 atoms): 413 s on 16 vCPUs (AMD EPYC)."]}